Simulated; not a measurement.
{"formula": "FeNbTe4", "space_group": "Pmn2_1", "property": "magnetic ground state among collinear orders", "method": {"name": "r²SCAN+rVV10", "program": "dft", "known_error": "On metals of V to Ni other than oxides and halides in our tests, it told rightly whether a magnet has a net moment or is an antiferromagnet in 82 of 96, made strong magnets' net moments 14% too large on average, and gave moments to 13 of 22 that have no magnetic order. Its competing phases and elements may have used any of our builds. Put on one zero, their energies agreed within 0.13 meV per atom in nine of ten, but about one magnetic run in fifty ended in another state."}, "notes": ["The moments are spins alone, and a site's is that within a sphere whose radius is about 0.4 of its atom's shortest bond.", "A label such as Fe1 counts that element's sites, in the structure's order.", "The values with spin–orbit coupling rest on a further run, with no atom moved and the spins started along c. All the others leave it out.", "The polarisation is averaged over about 0.1 eV.", "Moments that are too large can reverse the polarisation's sign, as they do in iron.", "In our tests, without rVV10, r²SCAN made most magnetic metals' net moments too large, a few by over half. A weak moment can be several times too large, and even a large one may not be real."], "caution": "Some of these results are doubtful; see the notes after them.", "structure": {"cell": {"a": 3.668, "b": 12.595, "c": 13.286}, "sites": [["Fe", "2a", 0, 0.0369, 0], ["Fe", "2a", 0, 0.2597, 0.4866], ["Nb", "2a", 0, 0.554, 1.0012], ["Nb", "2a", 0, 0.7749, 0.4917], ["Te", "2a", 0, 0.0687, 0.3964], ["Te", "2a", 0, 0.1675, 0.8472], ["Te", "2a", 0, 0.3495, 0.1071], ["Te", "2a", 0, 0.3874, 0.6446], ["Te", "2a", 0, 0.5709, 0.389], ["Te", "2a", 0, 0.6944, 0.8505], ["Te", "2a", 0, 0.8461, 0.0876], ["Te", "2a", 0, 0.9204, 0.6386]], "relaxed_in": "r²SCAN+rVV10", "starting_structure": "a guess, made by putting other elements into another crystal's structure, and relaxing or resizing it with learned potentials"}, "values": {"magnetic_order": "ferrimagnetic", "kind_of_order_is_decided_in_this_method": false, "net_moment_μB_per_formula_unit": 1.08, "magnetisation_T": 0.082, "site_moments_μB": {"Fe1": 2.09, "Fe2": 1.96, "Nb1": -0.27, "Nb2": -0.3, "Te1": -0.2, "Te4": -0.03, "Te6": -0.05, "Te7": -0.2, "Te8": -0.04}, "spin_polarisation_at_fermi_level_percent": 29, "with_spin_orbit": {"sizes_of_spin_moments_μB": {"Fe": {"from": 1.99, "to": 2.13}, "Nb": 0.29, "Te": {"from": 0.01, "to": 0.2}}, "net_spin_moment_μB_per_formula_unit": 1.11}, "without_it_on_the_same_k_points": {"sizes_of_spin_moments_μB": {"Fe": {"from": 1.97, "to": 2.12}, "Nb": 0.29, "Te": {"from": 0.01, "to": 0.2}}, "net_spin_moment_μB_per_formula_unit": 1.07}, "list_of_orders": [{"order": "parallel spins on Fe1 and Fe2 with Nb1 and Nb2 opposed", "energy_meV_per_magnetic_atom": 0}, {"order": "spins opposed in none of the Fe1–Fe1 pairs at 3.67 Å, none of the Fe1–Fe2 pairs at 4.18 Å, none of the Fe1–Fe1 pairs at 6.93 Å and all of the Fe1–Fe2 pairs at 9.05 Å", "energy_meV_per_magnetic_atom": 2.0}, {"order": "spins opposed in none of the Fe1–Fe1 pairs at 3.67 Å, none of the Fe1–Fe2 pairs at 4.18 Å, all of the Fe1–Fe1 pairs at 6.93 Å and none of the Fe1–Fe2 pairs at 9.05 Å", "energy_meV_per_magnetic_atom": 5.8}, {"order": "spins opposed in all of the Fe1–Fe1 pairs at 3.67 Å, half of the Fe1–Fe2 pairs at 4.18 Å, half of the Fe1–Fe1 pairs at 6.93 Å and half of the Fe1–Fe2 pairs at 9.05 Å", "energy_meV_per_magnetic_atom": 34}]}, "ground_state": {"method": "r²SCAN+rVV10", "program": "dft", "energy_above_hull_meV_per_atom": 29}, "notes_on_the_results": {"notes": ["By their coarse meshes of k-points, the list's energies can be several meV off.", "The magnetic order is undecided, since the lowest states are too close to rank with confidence. One of them has opposed spins and no net moment, and the values are for another.", "This is the lowest state found from 23 collinear starts. The list's distances and energies, per Fe, are from rougher runs with fewer k-points, on the structure relaxed from parallel spins. With the two compared states relaxed and with the full k-points, the best other state whose large spins aren't parallel (spins opposed in none of the Fe1–Fe1 pairs at 3.67 Å, none of Fe1–Fe2 at 4.18 Å, all of Fe1–Fe1 at 6.93 Å and all of Fe1–Fe2 at 9.05 Å) lies 1.2 meV per Fe higher. The list leaves out further states, from +6.5 up."]}}